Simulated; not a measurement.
{"title": "Ordered monolayers of R–SH (R = biphenyl-4-yl) on bare Ni(111)", "method": "Plane-wave PAW DFT in VASP 6.6.1, at 0 K with no vibrations. rev-vdW-DF2 relaxed the structures, and r²SCAN+rVV10, optB88-vdW and BEEF-vdW are single points on those. The three vdW-DFs use VASP's recommended PAW datasets at 500 eV, and r²SCAN+rVV10 harder ones at 600 eV. The single points have real-space projectors, a dipole correction and on a metal a finer mesh of k-points than the relaxations. Smearing is Gaussian, of 0.15 eV on a metal and otherwise 0.03, and energies are extrapolated to none. At each density, rigid molecules with extended chains were packed from random starts, the learned potential PET-MAD-S with D3 relaxed and varied the best of those, and DFT relaxed the lowest few. The free molecule is the lowest of up to four conformers, with its chain extended. The face is a ferromagnet, with collinear spins.", "known_errors": "This kind of calculation missed our marks against measured monolayers, each of which was compared at its measured density, or else at the one with the lowest energy per molecule. For 33 layers the change of work function was off by 0.5 to 0.6 eV (69 to 87%, by the functional), mostly too negative, which is about as poor as guessing one value. Only 8 of those were measured from a clean face, and there rev-vdW-DF2 was off by 0.4 eV (56%). The tilts of 22 were off by 23° (109%), mostly too large. The thicknesses of 13 were off by 18%, and the densities of 18 by 19%, both mostly too small. The energies are unchecked. A second, harder search of 55 random layers found a packing over 0.1 eV lower for 3 of them, by up to 0.3 eV (16%). It moved their changes of work function, which depend strongly on the packing, by about 0.14 eV (12%) on average, and by up to 1.6 eV. Finer k-points moved 16 layers' energies by at most 0.02 eV (0.3% on average). The layer is a perfect crystal with at most three molecules in its cell, on a flat face. So small a cell can space the heads unevenly, which overstates a layer's crowding. A real layer has disordered chains, domains and pinholes, and may rebuild the face, as thiolates do on Cu, Ag and Au by binding adatoms. The search started from the stated form of the head, with acidic protons free to move, so another form may be lower. No barrier to forming the layer, or to its falling apart, was calculated. The energies leave out the entropy that a gas loses on binding, and any solvent, so they don't by themselves say which density forms. ", "face": {"name": "bare Ni(111)", "made": "The slab was cut from the bulk crystal, with 4 atomic layers. The lowest 2 are held at the bulk's places. It keeps the lattice constants of r²SCAN+rVV10, and was relaxed again in each layer's own cell."}, "molecule": {"formula": "C₁₂H₁₀S", "smiles": "Sc1ccc(cc1)c1ccccc1", "R": "biphenyl-4-yl"}, "equation": "R–SH → RS* + ½ H₂", "notation": "* marks what is on the face, and a negative energy is downhill from the clean face and the gas. A tilt is from the face's normal, and the thickness runs from the clean face's highest atom to each molecule's highest, both other than H, and is averaged over the cell's molecules. The change of work function is that of the vacuum level over the face, against that under the slab. The change of moment is the whole cell's spin less the clean slab's, and is uncertain by about 0.2 μB, a third of a thiolate's.", "layers": [{"molecules_per_nm²": 4.81, "area_per_molecule_Å²": 20.8, "molecules_in_the_cell": 2, "k_points": "7×7, and 5×5 in r²SCAN+rVV10", "energy_of_the_equation_per_molecule_eV": {"rev-vdW-DF2": -2.25, "r²SCAN+rVV10": -2.53, "optB88-vdW": -2.45, "BEEF-vdW": -1.52}, "energy_per_area_in_rev-vdW-DF2_eV_per_nm²": -10.8, "change_of_work_function_eV": {"rev-vdW-DF2": -2.03, "r²SCAN+rVV10": -1.91, "optB88-vdW": -1.97, "BEEF-vdW": -1.83}, "change_of_moment_per_molecule_μB": {"rev-vdW-DF2": -0.4, "r²SCAN+rVV10": -0.4, "optB88-vdW": -0.4, "BEEF-vdW": -0.3}, "work_function_of_the_clean_slab_eV": {"rev-vdW-DF2": 5.36, "r²SCAN+rVV10": 5.0, "optB88-vdW": 5.39, "BEEF-vdW": 5.27}, "tilt_of_each_tail_degrees": [16, 16], "thickness_Å": 10.1, "each_molecule's_bonds_to_the_face_Å": ["S–Ni 2.15, S–Ni 2.16, S–Ni 2.19", "S–Ni 2.15, S–Ni 2.16, S–Ni 2.18"], "packings_relaxed_with_the_potential": 78, "DFT's_other_packings_above_it_eV_per_molecule": [0.01, 0.1]}, {"molecules_per_nm²": 3.85, "area_per_molecule_Å²": 26.0, "molecules_in_the_cell": 2, "k_points": "5×7, and 4×5 in r²SCAN+rVV10", "energy_of_the_equation_per_molecule_eV": {"rev-vdW-DF2": -2.32, "r²SCAN+rVV10": -2.5, "optB88-vdW": -2.52, "BEEF-vdW": -1.67}, "energy_per_area_in_rev-vdW-DF2_eV_per_nm²": -8.9, "change_of_work_function_eV": {"rev-vdW-DF2": -1.49, "r²SCAN+rVV10": -1.38, "optB88-vdW": -1.45, "BEEF-vdW": -1.29}, "change_of_moment_per_molecule_μB": {"rev-vdW-DF2": -0.5, "r²SCAN+rVV10": -0.3, "optB88-vdW": -0.5, "BEEF-vdW": -0.4}, "work_function_of_the_clean_slab_eV": {"rev-vdW-DF2": 5.37, "r²SCAN+rVV10": 5.0, "optB88-vdW": 5.39, "BEEF-vdW": 5.27}, "tilt_of_each_tail_degrees": [37, 37], "thickness_Å": 8.7, "each_molecule's_bonds_to_the_face_Å": ["S–Ni 2.15, S–Ni 2.20, S–Ni 2.32", "S–Ni 2.15, S–Ni 2.20, S–Ni 2.31"], "packings_relaxed_with_the_potential": 78, "DFT's_other_packings_above_it_eV_per_molecule": [0.03, 0.06]}, {"molecules_per_nm²": 3.21, "area_per_molecule_Å²": 31.2, "molecules_in_the_cell": 1, "k_points": "7×9, and 5×6 in r²SCAN+rVV10", "energy_of_the_equation_per_molecule_eV": {"rev-vdW-DF2": -2.41, "r²SCAN+rVV10": -2.53, "optB88-vdW": -2.59, "BEEF-vdW": -1.71}, "energy_per_area_in_rev-vdW-DF2_eV_per_nm²": -7.7, "change_of_work_function_eV": {"rev-vdW-DF2": -1.41, "r²SCAN+rVV10": -1.28, "optB88-vdW": -1.39, "BEEF-vdW": -1.23}, "change_of_moment_per_molecule_μB": {"rev-vdW-DF2": -0.7, "r²SCAN+rVV10": -0.5, "optB88-vdW": -0.7, "BEEF-vdW": -0.6}, "work_function_of_the_clean_slab_eV": {"rev-vdW-DF2": 5.36, "r²SCAN+rVV10": 5.01, "optB88-vdW": 5.39, "BEEF-vdW": 5.27}, "tilt_of_each_tail_degrees": [48], "thickness_Å": 7.6, "each_molecule's_bonds_to_the_face_Å": ["S–Ni 2.14, S–Ni 2.16, S–Ni 2.45"], "packings_relaxed_with_the_potential": 55, "DFT's_other_packings_above_it_eV_per_molecule": [0.0, 0.0]}], "between_the_densities": {"molecules_per_nm²_with_the_lowest_energy_per_molecule": {"rev-vdW-DF2": 3.21, "r²SCAN+rVV10": 3.21, "optB88-vdW": 3.21, "BEEF-vdW": 3.21}, "one_density_is_within_0.05_eV_of_the_lowest_in_every_method": true, "energy_of_each_added_molecule_eV": {"from 3.21 to 3.85 per nm²": {"rev-vdW-DF2": -1.9, "r²SCAN+rVV10": -2.3, "optB88-vdW": -2.2, "BEEF-vdW": -1.5}, "from 3.85 to 4.81 per nm²": {"rev-vdW-DF2": -2.0, "r²SCAN+rVV10": -2.7, "optB88-vdW": -2.2, "BEEF-vdW": -0.9}}, "note": "An added molecule's energy is a small difference between two layers, which magnifies their errors several times."}, "structure_of_one_layer": {"molecules_per_nm²": 4.81, "cell_Å": [[-1.225, 6.366, 0.0], [-6.126, -2.122, 0.0], [0.0, 0.0, 36.0]], "atoms_Å": ["Ni -1.23 3.54 1.00 held", "Ni -6.13 0.71 3.00 held", "Ni -4.90 -0.01 5.01", "Ni -3.65 -0.68 7.08", "Ni -2.45 5.66 1.00 held", "Ni -1.23 4.95 3.00 held", "Ni -6.13 2.12 5.04", "Ni -4.90 1.41 6.99", "Ni -4.90 1.41 1.00 held", "Ni -3.68 0.71 3.00 held", "Ni -2.46 0.00 5.04", "Ni -2.46 5.66 7.00", "Ni -6.13 3.54 1.00 held", "Ni -4.90 2.83 3.00 held", "Ni -3.67 2.12 5.02", "Ni -2.45 1.36 7.08", "Ni -6.13 -0.71 1.00 held", "Ni -4.90 -1.41 3.00 held", "Ni -4.89 4.24 5.04", "Ni -3.69 3.55 7.06", "Ni -2.45 1.41 1.00 held", "Ni -1.23 0.71 3.00 held", "Ni -7.35 4.24 5.01", "Ni -6.13 3.48 7.07", "Ni -3.68 3.54 1.00 held", "Ni -2.45 2.83 3.00 held", "Ni -1.22 2.11 5.03", "Ni -6.15 -0.70 7.04", "Ni -3.68 -0.71 1.00 held", "Ni -3.68 4.95 3.00 held", "Ni -2.45 4.24 5.01", "Ni -1.19 3.56 7.07", "S -2.44 2.86 8.68", "C -2.77 3.38 10.36", "C -2.49 2.46 11.38", "C -2.74 2.82 12.70", "C -3.26 4.08 13.04", "C -3.53 4.98 11.99", "C -3.28 4.64 10.66", "C -3.47 4.44 14.46", "C -3.39 5.78 14.88", "C -3.51 6.12 16.22", "C -3.72 5.13 17.18", "C -3.83 3.80 16.78", "C -3.71 3.46 15.43", "H -2.06 1.49 11.13", "H -2.48 2.11 13.49", "H -3.98 5.95 12.21", "H -3.50 5.35 9.85", "H -3.18 6.57 14.15", "H -3.43 7.17 16.52", "H -3.81 5.40 18.24", "H -4.02 3.01 17.52", "H -3.82 2.41 15.14", "S -6.15 4.97 8.66", "C -6.49 5.48 10.33", "C -6.71 4.49 11.29", "C -6.88 4.85 12.62", "C -6.83 6.20 13.03", "C -6.62 7.18 12.04", "C -6.45 6.83 10.70", "C -7.04 6.56 14.45", "C -7.59 7.80 14.81", "C -7.82 8.13 16.14", "C -7.50 7.23 17.15", "C -6.94 5.99 16.82", "C -6.71 5.66 15.48", "H -6.74 3.44 10.99", "H -7.08 4.07 13.36", "H -6.56 8.23 12.32", "H -6.28 7.61 9.94", "H -7.88 8.50 14.02", "H -8.28 9.09 16.39", "H -7.69 7.48 18.20", "H -6.67 5.28 17.60", "H -6.24 4.71 15.25"]}, "run_times": ["rev-vdW-DF2 relaxation of a molecule in VASP, with the learned potential PET-MAD-S choosing the steps (23 atoms): 359 s on 32 vCPUs (AMD EPYC).", "single points of a molecule in VASP, in rev-vdW-DF2, optB88-vdW, BEEF-vdW (23 atoms): 350 s on 32 vCPUs (AMD EPYC).", "single points of a molecule in VASP, in r²SCAN+rVV10 (23 atoms): 216 s on 32 vCPUs (Intel Xeon).", "rev-vdW-DF2 relaxation of a molecule in VASP, with the learned potential PET-MAD-S choosing the steps (2 atoms): 160 s on 8 vCPUs (AMD EPYC).", "single points of a molecule in VASP, in rev-vdW-DF2, optB88-vdW, BEEF-vdW (2 atoms): 206 s on 8 vCPUs (AMD EPYC).", "single points of a molecule in VASP, in r²SCAN+rVV10 (2 atoms): 183 s on 8 vCPUs (AMD EPYC).", "search over packings with the learned potential PET-MAD-S and D3, 2 runs (76 to 84 atoms): 383 to 605 s each on 32 vCPUs (AMD EPYC, Intel Xeon).", "rev-vdW-DF2 relaxation in VASP, with the learned potential PET-MAD-S choosing the steps, 6 runs (76 to 84 atoms): 3,941 to 17,194 s each on 32 vCPUs (AMD EPYC, Intel Xeon).", "rev-vdW-DF2 relaxation in VASP, with the learned potential PET-MAD-S choosing the steps, 13 runs (24 to 46 atoms): 1,727 to 4,692 s each on 16 vCPUs (AMD EPYC, Intel Xeon).", "single points in VASP, in rev-vdW-DF2, optB88-vdW, BEEF-vdW, with spin, 14 runs (24 to 84 atoms): 4,852 to 12,845 s each on 32 vCPUs (AMD EPYC, Intel Xeon).", "single points in VASP, in r²SCAN+rVV10, with spin, 6 runs (24 to 84 atoms): 5,745 to 20,602 s each on 32 vCPUs (AMD EPYC).", "search over packings with the learned potential PET-MAD-S and D3 (46 atoms): 381 s on 16 vCPUs (AMD EPYC)."]}